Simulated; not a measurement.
{"film": "amorphous In–Ga oxide (In:Ga = 1:2)", "defect": "one added F", "series": "Added F atoms in amorphous In–Ga oxide (In:Ga = 1:2), from site to site", "method": "Plane-wave PAW DFT in our DFT code, at the one k-point (¼, ¼, ¼) and at the film's own fixed lattice. r²SCAN found the structures, with the middle of a smooth cutoff at 330 eV in the searches and then at 540 eV. HSE06, DD-PBE0 and HISS are single points at those structures, at 510 eV. DD-PBE0 has 1/ε∞ = 0.284 of exact exchange, by the film's calculated ε∞, and HISS is a double range-separated hybrid. An even number of electrons was relaxed without spin, and then tested for a lower magnetic state in r²SCAN, but not in the hybrids. \"HSE06, relaxed\" is no single point, but has each structure converged again in HSE06. At each charge DFT relaxed starting structures about the site. Where a first round of those gave a form of the wanted sort, with an even number of electrons, a learned potential proposed more. The lowest form of that sort was taken, which needn't be the lowest in the cell. Where hops were searched, it then settled, step by step, into any lower minimum that it reaches with its charge kept, either over less than 0.2 eV or, if that minimum is no hop away, by a way no higher than its lowest hop. The film wasn't annealed about it. Only the ion F⁻ was searched, between the film's atoms or in the place of an O that it pushes out. The first starts lay within about 3.5 Å of the chosen O, and were followed wherever they relaxed to. A hop moves the defect by over 1.5 Å, or changes which anions are bonded to each other. It keeps its charge all the way, and in r²SCAN has a barrier back of at least 0.15 eV. Ways on which the charge leaves for a band weren't aimed at, and don't count. A move of under 2.5 Å counts only if the ion both loses a metal and gains one. Changing places with an O was hardly searched. A hop may only cross the void that it's in, and leaving that can take several times as much, so the lowest doesn't show how mobile it is. A hop's barrier is r²SCAN's highest saddle over the start, with no zero-point energy or correction for images. Where it has several, those within 0.1 eV of that one were tested too, and some lower ones, as where its prefactor is large. Its rate adds the waiting time over any of them that lengthens the wait by a quarter or more in some method. An untested one may still be the slowest. A rate is along that one way, and counts no time in any minimum but the start. A hop's end may fall further. A single hop may be undone, so these aren't the activation energies of diffusion. Climbing-image nudged elastic bands (NEBs) ran towards the likeliest neighbouring minima. A saddle was sought at each hump, and any that converged was relaxed down both sides, until saddles, or NEBs with no hump, joined the two ends, or a few rounds had run. The lowest hops found are given, with each sort of end in turn. Rates are from harmonic transition-state theory with quantum modes and no thermal expansion, times Skodje and Truhlar's tunnelling factor for a parabolic barrier. A prefactor is one saddle's rate divided by exp(−barrier/kT), so it includes the zero-point energy, which the barrier leaves out. Every method's rate has r²SCAN's prefactor, in which any other mode within 15 cm⁻¹ of zero counts as 15. The modes are the whole cell's, at the lower cutoff. Structures and charges are r²SCAN's. A way that was still unjoined after a few rounds of NEBs was dropped, unless those put it under every joined hop, in which case more were run. In, Ga and Zn count as bonded to O, F or N within 2.65, 2.35 and 2.5 Å, and to Cl within 0.35 more. Two anions are bonded within 2.1 Å, or 2.3 with Cl. A metal's count of O leaves out an added O₂. Its bond to O is broken or made if it passes that length by 0.15 Å on both sides.", "film's_making": "The film is modelled by 8 cubic, periodic and stoichiometric cells of 180 atoms, with no surface and no hydrogen of their own. A learned potential cooled each from a melt, at 10 K/ps from 1,900 to 700 K, at no pressure. r²SCAN relaxed the cells to zero pressure, though a cube keeps a shear stress of about 1 GPa, and aged them: it put a vacancy (neutral, and +2) or a proton at each O, or a hydride beside each metal atom, relaxed, undid that and relaxed again, and kept any form that was over 0.04 eV lower with no O–O or metal–metal bond. A wider search can still find lower ones. A sputtered or ALD film isn't made so, and its structure may differ.", "known_errors": "At 14 sites of seven such defects in two compositions, r²SCAN's search was repeated with about twice the starts and paths. Two, of F and Cl in an O's place, found lower starts and hadn't ended. Of the others' 14 lowest barriers, eight stayed within 0.05 eV, and six fell, by 3 to 23%, so a lower hop is often missed. Converged again in cells four times as large, in r²SCAN at the lower cutoff, 13 barriers moved by 0.06 eV (root mean square; 4% of their mean), and one of them by about 20%. Another, which moves 26 atoms, didn't converge there. At the same structures, 94 r²SCAN barriers, none of them O₂'s, differed in VASP by 0.05 eV (root mean square; 4% of their mean), and the oxide ion's by 9%. Against the RPA at the same structures, 131 barriers of F, Cl, N₂ and the oxide ion differed by 8% in r²SCAN, 4% in HSE06, 5% in DD-PBE0 and 14% in HISS (root mean squares, over their mean of 1.3 eV). These defects' prefactors weren't tested, and nor was the harmonic approximation.", "lab_check": "We know of no measured barrier or rate that is surely this defect's, so these values are unchecked.", "cell": {"atoms": "In24 Ga48 O108", "side_Å": 13.07, "film's_density_g/cm³": 5.82}, "site": "cell 6, site 160, an O that was chosen at random, apart from its cell's others", "charges": [{"charge": "−1", "start": {"it_is": "a fluoride ion", "its_anions": [{"atom": "F", "its_metals_(and_how_many_O_each_has)": "Ga at 1.95 Å (4 O)", "Bader_charge_e": -0.81}]}, "search": "44 relaxations at neighbouring places, 71 NEBs and 82 saddles, some of which may be the same", "hops": [{"hop": "F moves to another place", "its_move_Å": 2.62, "its_metals": {"kept": "Ga", "lost": "none", "gained": "In2"}, "saddles_on_the_way": 4, "film's_change": {"furthest_move": "F by 2.62 Å", "move_over_0.5_Å": "1 F, 6 O, 1 In and 3 Ga", "bonds_broken": "4 In–O and 4 Ga–O", "bonds_made": "1 In–O and 3 Ga–O"}, "saddle": {"its_unstable_mode_moves_most": "O", "its_anions": [{"atom": "F", "its_metals_(and_how_many_O_each_has)": "Ga at 2.03 Å (4 O), In at 2.23 Å (5 O), In at 2.32 Å (5 O)", "Bader_charge_e": -0.81}], "moving_O's_metals": "Ga at 1.82 Å (4 O), Ga at 1.94 Å (5 O)", "atoms_within_3.5_Å_of_the_moving_O_xyz": "O 0.00 0.00 0.00; Ga 0.63 1.69 0.19; Ga -1.64 -1.00 0.29; Ga -0.20 -1.02 -2.37; O -1.87 -1.00 -1.62; O -1.04 -1.82 1.82; O -1.25 2.49 -0.41; F 1.42 1.43 2.05; O 2.44 1.46 -0.48; Ga 0.65 -1.48 2.40; O 1.38 -0.10 -2.78; O 0.48 -2.65 -1.78; O 2.06 -2.19 1.35; O -3.29 0.00 0.29; Ga 2.84 0.22 -1.76", "imaginary_wavenumber_cm⁻¹": 128}, "end": {"it_is": "a fluoride ion", "its_anions": [{"atom": "F", "its_metals_(and_how_many_O_each_has)": "Ga at 2.04 Å (4 O), In at 2.14 Å (5 O), In at 2.30 Å (6 O)", "Bader_charge_e": -0.8}]}, "end_over_the_start_eV": {"r²SCAN": 0.21, "HSE06": 0.24, "DD-PBE0": 0.27, "HISS": 0.36, "HSE06, relaxed": 0.23}, "barrier_eV": {"r²SCAN": 0.82, "HSE06": 0.84, "DD-PBE0": 0.88, "HISS": 0.96, "HSE06, relaxed": 0.84}, "barrier's_range_across_methods": {"eV": 0.15, "percent_of_their_mean": 17}, "repeats": [{"method": "Exact exchange with RPA correlation in our DFT code, on r²SCAN's orbitals, with a screening cutoff of 200 eV and at the same k-point and structures. The program warns of so coarse a mesh, but in one InGaZnO₄ cell a 2×2×2 one moved a level and two barriers of vacancies or H by under 0.01 eV (about 1% of a barrier).", "barrier_eV": 0.87}], "zero-point_change_eV": -0.04, "rates": {"100 °C": {"prefactor_THz": 150.0, "log10_of_the_rate_per_second": {"r²SCAN": 3.2, "HSE06": 2.9, "DD-PBE0": 2.3, "HISS": 1.2, "HSE06, relaxed": 2.9}, "range_in_decades": 2.0}, "250 °C": {"prefactor_THz": 130.0, "log10_of_the_rate_per_second": {"r²SCAN": 6.3, "HSE06": 6.1, "DD-PBE0": 5.7, "HISS": 4.8, "HSE06, relaxed": 6.1}, "range_in_decades": 1.4}, "400 °C": {"prefactor_THz": 130.0, "log10_of_the_rate_per_second": {"r²SCAN": 8.0, "HSE06": 7.8, "DD-PBE0": 7.5, "HISS": 6.9, "HSE06, relaxed": 7.8}, "range_in_decades": 1.1}}}, {"hop": "F moves to another place", "its_move_Å": 3.85, "its_metals": {"kept": "none", "lost": "Ga", "gained": "InGa"}, "saddles_on_the_way": 6, "film's_change": {"furthest_move": "F by 3.85 Å", "move_over_0.5_Å": "1 F, 8 O, 1 In and 3 Ga", "bonds_broken": "5 In–O and 6 Ga–O", "bonds_made": "2 In–O and 5 Ga–O"}, "saddle": {"its_unstable_mode_moves_most": "O", "its_anions": [{"atom": "F", "its_metals_(and_how_many_O_each_has)": "Ga at 1.88 Å (3 O), Ga at 1.98 Å (4 O)", "Bader_charge_e": -0.78}], "moving_O's_metals": "Ga at 1.95 Å (4 O), In at 2.14 Å (5 O), In at 2.43 Å (6 O)", "atoms_within_3.5_Å_of_the_moving_O_xyz": "O 0.00 0.00 0.00; Ga 0.32 -1.92 0.19; In -1.20 1.00 -1.46; In -0.90 1.15 1.94; F 1.79 -1.35 -1.01; Ga 2.45 0.29 -0.35; O -1.95 1.87 0.34; O 1.22 -1.80 1.79; O -1.19 -2.52 1.15; O 1.10 2.14 1.92; O 2.14 2.11 -0.81; O -3.02 -1.27 -1.07; O 3.21 0.09 1.26", "imaginary_wavenumber_cm⁻¹": 106}, "end": {"it_is": "a fluoride ion", "its_anions": [{"atom": "F", "its_metals_(and_how_many_O_each_has)": "Ga at 1.84 Å (3 O), In at 2.38 Å (5 O)", "Bader_charge_e": -0.79}]}, "end_over_the_start_eV": {"r²SCAN": 0.5, "HSE06": 0.5, "DD-PBE0": 0.55, "HISS": 0.66, "HSE06, relaxed": 0.48}, "barrier_eV": {"r²SCAN": 1.0, "HSE06": 1.07, "DD-PBE0": 1.13, "HISS": 1.32, "HSE06, relaxed": 1.07}, "barrier's_range_across_methods": {"eV": 0.32, "percent_of_their_mean": 29}, "zero-point_change_eV": -0.07, "rates": {"100 °C": {"prefactor_THz": 420.0, "log10_of_the_rate_per_second": {"r²SCAN": 1.1, "HSE06": 0.2, "DD-PBE0": -0.7, "HISS": -3.2, "HSE06, relaxed": 0.1}, "range_in_decades": 4.3}, "250 °C": {"prefactor_THz": 320.0, "log10_of_the_rate_per_second": {"r²SCAN": 4.9, "HSE06": 4.2, "DD-PBE0": 3.6, "HISS": 1.8, "HSE06, relaxed": 4.2}, "range_in_decades": 3.1}, "400 °C": {"prefactor_THz": 280.0, "log10_of_the_rate_per_second": {"r²SCAN": 7.0, "HSE06": 6.5, "DD-PBE0": 6.0, "HISS": 4.6, "HSE06, relaxed": 6.4}, "range_in_decades": 2.4}}, "notes": ["Much of the cell rearranges on the way, so its barrier and prefactor may depend strongly on the cell's size."]}], "barriers_of_the_other_hops_that_were_found,_in_r²SCAN_at_the_lower_cutoff_eV": [1.0, 1.05, 1.24, 2.19], "notes": ["While its hops were searched, it settled 0.20 eV under the first search's lowest form, in r²SCAN, and they start from there."]}], "note_on_the_runs": "A run of rough relaxations has up to four, with the time of all and the steps of the longest.", "run_times": ["rough r²SCAN relaxations of a search, in our DFT code, 13 runs (181 atoms): 197 to 1,148 s each on 4 vCPUs (AMD EPYC, AMD EPYC 9755, Intel Xeon).", "rough r²SCAN bands, with their saddles and descents, in our DFT code, 71 runs (181 atoms): 250 to 11,464 s each on 4 vCPUs (AMD EPYC, AMD EPYC 9755, Intel Xeon).", "r²SCAN saddle search and single point, in our DFT code, 2 runs (181 atoms): 438 to 698 s each on 8 vCPUs (AMD EPYC 9755, Intel Xeon).", "single points in HSE06, DD-PBE0, HISS, with the search for lower states, in our DFT code, 4 runs (181 atoms): 40 to 53 s each on one H100.", "HSE06 saddle search and single point, in our DFT code, 2 runs (181 atoms): 30 to 35 s each on one H100.", "r²SCAN relaxation and single point, in our DFT code, 2 runs (181 atoms): 351 to 352 s each on 8 vCPUs (AMD EPYC 9755).", "HSE06 relaxation and single point, in our DFT code, 2 runs (181 atoms): 23 to 24 s each on one H100.", "the whole cell's rough r²SCAN force constants, by finite differences, in our DFT code, 4 runs (181 atoms): 230 to 265 s each on one H100.", "single point with r²SCAN, then the RPA, in our DFT code, 2 runs (181 atoms): 97 to 99 s each on one H100.", "single points in r²SCAN, HSE06, DD-PBE0, HISS, with the search for lower states, in our DFT code, 2 runs (181 atoms): 43 to 55 s each on one H100."]}